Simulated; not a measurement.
{"material": "Im-3m Mo(100) on Ia-3 Lu₂O₃(100)", "family": "metals on semiconductors and insulators", "design": {"substrate": "Lu2O3", "film": "Mo", "fit": 1}, "method": "One abrupt interface between two stoichiometric slabs in vacuum, at 0 K, with the film strained to the substrate. Indices are on the axes of each space group's standard setting. Each crystal was relaxed beforehand in r²SCAN+rVV10 in VASP. The learned potential PET-MAD ranked its faces and endings, and with D3 chose the arrangement, and but for magnetic metals and some other magnets set the film's thinning and inner displacements and each slab's far face, which DFT holds as they are. r²SCAN+rVV10 in our DFT code (PAW, 480 eV, dipole correction) relaxed up to 6 Å on each side of the interface, and the same atoms of each slab alone, for up to three pairs of endings. The values are those of the pair with the highest work of separation less the cost of its two cuts, which is the potential's less what the bare slabs gain in DFT. Band edges are those of the unstrained bulk crystals in HSE06, plus any spin–orbit shift from r²SCAN in VASP, lined up by the atoms' potentials in each slab's middle, and followed to the interface along any field there.", "check_against_measurements": {"summary": "The barriers were compared with published measurements on 249 pairs, whatever face was measured and with a pair's two barriers related by its measured gap, and were 0.45 eV off for electrons and 0.53 for holes (root mean square), with the largest misses on wide gaps. Their differences between two substrates under one metal beat predicting none, though for electrons only narrowly without the gaps of over 5 eV, but those between two metals on one substrate didn't: they were 0.44 eV off against 0.38, though 70% of those measured at 0.2 eV or more had the right sign. The works were compared with those of 62 pairs, mostly from liquid drops on ceramics or glass and then raised by 28% (the median by which the solid metals' calculated surface energies exceed their liquids' measured surface tensions), and were 0.76 J/m² too high on average, most of all on nitrides, SiC and diamond, and their differences were worse than predicting none (1.04 against 0.54 J/m²). The dipole is unchecked. Where two metals' barriers were calculated to differ by 0.65 eV or more, the measured difference was typically a third of that, so a ranking of metals is the calculation's, and may not hold in real contacts. The 25 electron barriers that were calculated at 0.6 eV or less, with 1.5 eV or more for holes, were 0.5 eV too low on average. About a fifth of the library was added after this comparison: most of its magnets, ordered alloys and semimetals, every crystal of over 24 atoms, and those with Pr, Nd or a noble gas. Eleven electron barriers with those metals, seven of them Cr's, were then 0.77 eV off, or 0.43 without Cr on BN, which was 2.2 eV too low. Three more were stopped unfinished.", "properties": {"electron barrier": {"bar": "missed, with an error in a change of substrate of 0.63 eV, against a bar of 0.40 and 1.31 for predicting no change", "least_change_taken_as_resolved": "0.65 eV"}, "hole barrier": {"bar": "missed, with an error in a change of substrate of 0.80 eV, against a bar of 0.40 and 1.71 for predicting no change", "least_change_taken_as_resolved": "0.8 eV"}}, "failed": {"a barrier's change between two metals on one substrate": "an error of 0.44 eV, against a bar of 0.40 and 0.38 for predicting no change", "work of separation": "an error in a change of 1.04 J/m², against a bar of 0.45 and 0.54 for predicting no change"}}, "warnings": ["The 4f electrons of Lu are held in the core, as for a trivalent atom, by pslibrary's PAW files with an added f projector that was set by agreement with VASP.", "Only those faces of Lu₂O₃ that have small cells were tried, so it may have one of lower energy.", "Nothing tests how far the two crystals would react in time, or whether this interface could be grown. Other faces, endings or oxygen contents can give very different values."], "caution": "Some of these results are doubtful; see the notes after them.", "substrate": {"formula": "Lu2O3", "space_group": "Ia-3", "face": "(100)", "cells_in_the_ending": 1, "outer_planes_before_relaxing": "O, Lu₂ at 1.2 Å, Lu₂ at 1.6 Å, O₇ at 2.4 Å (the cut goes through a plane of O₈, and leaves it partly filled, with O)", "on_the_relaxed_bare_face": "each element's outermost atom lies at a depth of 0.0 Å for O and 1.2 Å for Lu", "hse06_gap_eV": 5.72, "r2scan_rvv10_gap_without_spin_orbit_coupling_eV": 4.64, "spin_orbit_coupling_included": true, "bare_ionisation_energy_eV": 5.88, "bare_electron_affinity_eV": 0.16}, "film": {"formula": "Mo", "space_group": "Im-3m", "face": "(100)", "cells_in_the_ending": 1, "outer_planes_before_relaxing": "Mo, Mo at 1.6 Å", "note": "The lattice lengths are the unstrained crystal's, and the bare levels the strained film's.", "bare_work_function_eV": 3.95}, "fit": "10 cells of Mo(100) on 1 of Lu₂O₃(100), with [013] along [001], in 104.8 Å² and 240 atoms; the film is strained by +2.8% and +2.8% in the plane and −1.7% along its normal", "values": {"electron_barrier_eV": 1.45, "hole_barrier_eV": 4.26, "work_of_separation_J_per_m2": 2.16, "shortest_distance_across_A": 1.97, "interface_dipole_eV": 2.34}, "standard_errors": {"electron_barrier_eV": 0.12, "hole_barrier_eV": 0.12, "interface_dipole_eV": 0.12}, "definitions": {"electron_barrier_eV": "The substrate's conduction edge less the Fermi level.", "hole_barrier_eV": "The Fermi level less the substrate's valence edge.", "work_of_separation_J_per_m2": "The energy to part the interface into two relaxed slabs, with the film still strained.", "shortest_distance_across_A": "The shortest distance between an atom of the substrate and one of the film.", "interface_dipole_eV": "How far joining raises the film's levels against the substrate's, from where a common vacuum level puts them.", "standard_errors": "Rough allowances for tied endings, a field in a slab, charge in r²SCAN's bands or a semimetal's gap on the k-mesh. They aren't statistical, and leave out the method's own error."}, "search": ["the learned potential PET-MAD, with D3's dispersion, relaxed 32 placings of 2 pairs of endings, and has a work of separation of 2.23 J/m² for this one", "Lu₂O₃ ends, before relaxing and in one cell of its face, in O, Lu₂ at 1.2 Å, Lu₂ at 1.6 Å, O₇ at 2.4 Å (the cut goes through a plane of O₈, and leaves it partly filled, with O)"], "other_endings": ["in the same DFT with Lu₂O₃ ending in O₂, Lu₂ at 1.2 Å, Lu₂ at 1.6 Å, O₆ at 2.4 Å (the cut goes through a plane of O₈, and leaves it partly filled, with O₂), which ranks 0.54 J/m² behind: electron barrier 1.89 eV, hole barrier 3.82 eV, dipole −0.03 eV and work of separation 1.55 J/m², with a bare ionisation energy of 7.80 eV for Lu₂O₃ and Mo–O nearest across (its joined cell's furthest atom, of O, moved 0.53 Å; less sure, for states deep in a bare slab's gap)"], "bonding": "shortest distance across 1.97 Å (Mo–O, the film's atom first); contacts within 1.17 times their covalent radii and 0.7 Å of both atoms' shortest: Mo–O 8.6 per nm² at 1.97–2.44 Å, Mo–Lu 13.4 per nm² at 2.76–3.30 Å", "structure": {"cell_A": [[10.239, 0.0, 0.0], [0.0, 10.239, 0.0], [0.0, 0.0, 48.0]], "symbols": "O Lu Lu Lu Lu O O O O O O O O O O O Lu Lu Lu Lu Lu Lu Lu Lu O O O O O O O O O O O O Lu Lu Lu Lu Lu Lu Lu Lu O O O O O O O O O O O O Lu Lu Lu Lu Lu Lu Lu Lu O O O O O O O O O O O O Lu Lu Lu Lu Lu Lu Lu Lu O O O O O O O O O O O O Lu Lu Lu Lu Lu Lu Lu Lu O O O O O O O O O O O O Lu Lu Lu Lu Lu Lu Lu Lu O O O O O O O O O O O O Lu Lu Lu Lu Lu Lu Lu Lu O O O O O O O O O O O Lu Lu Lu Lu O Mo Mo Mo Mo Mo Mo Mo Mo Mo Mo Mo Mo Mo Mo Mo Mo Mo Mo Mo Mo Mo Mo Mo Mo Mo Mo Mo Mo Mo Mo Mo Mo Mo Mo Mo Mo Mo Mo Mo Mo Mo Mo Mo Mo Mo Mo Mo Mo Mo Mo Mo Mo Mo Mo Mo Mo Mo Mo Mo Mo Mo Mo Mo Mo Mo Mo Mo Mo Mo Mo Mo Mo Mo Mo Mo Mo Mo Mo Mo Mo", "substrate_atoms": 160, "positions_from_the_learned_potential_A": [[8.64, 6.4, 7.31], [4.77, 7.44, 8.51], [9.75, 7.62, 8.52], [2.53, 0.13, 8.85], [7.92, 5.1, 8.77], [1.36, 8.55, 9.25], [9.25, 3.62, 9.52], [6.37, 6.76, 9.46], [3.85, 1.58, 9.48], [3.63, 6.19, 9.57], [8.79, 9.01, 9.6], [6.96, 0.85, 9.74], [6.46, 4.0, 9.95], [1.24, 1.13, 10.05], [9.1, 6.34, 10.08], [4.07, 9.03, 9.61], [7.63, 7.8, 10.95], [7.76, 2.46, 10.7], [2.67, 2.43, 11.01], [2.55, 7.62, 10.91], [5.29, 0.43, 10.74], [10.12, 4.73, 11.06], [10.18, 9.93, 10.92], [5.22, 5.33, 10.93], [9.19, 1.22, 12.0], [4.03, 3.87, 11.97], [6.14, 9.03, 11.97], [1.13, 6.34, 11.92], [3.58, 1.1, 12.3], [1.57, 9.1, 12.23], [6.69, 6.24, 12.29], [8.69, 4.01, 12.35], [3.88, 6.68, 12.39], [6.37, 1.62, 12.37], [8.98, 8.69, 12.44], [1.26, 3.55, 12.3], [2.58, 5.12, 13.18], [7.64, 0.05, 13.17], [9.9, 2.55, 13.53], [0.33, 7.69, 13.51], [5.44, 7.68, 13.51], [4.82, 2.54, 13.52], [7.67, 5.12, 13.87], [2.56, 10.23, 13.85], [6.35, 3.56, 14.65], [3.89, 8.68, 14.65], [1.23, 1.56, 14.65], [9.01, 6.68, 14.65], [6.68, 9.13, 14.77], [8.68, 1.11, 14.77], [3.56, 4.01, 14.77], [1.56, 6.23, 14.77], [1.11, 9.01, 15.1], [6.23, 6.35, 15.1], [4.01, 1.23, 15.1], [9.13, 3.89, 15.1], [2.56, 2.56, 16.1], [2.56, 7.68, 16.1], [7.68, 7.68, 16.1], [7.68, 2.56, 16.1], [0.0, 5.46, 16.1], [5.12, 9.9, 16.1], [5.12, 4.78, 16.1], [0.0, 0.34, 16.1], [4.01, 6.35, 17.1], [9.13, 9.01, 17.1], [1.11, 3.89, 17.1], [6.23, 1.23, 17.1], [8.68, 6.23, 17.43], [6.68, 4.01, 17.43], [1.56, 1.11, 17.43], [3.56, 9.13, 17.43], [9.01, 1.56, 17.55], [1.23, 6.68, 17.55], [3.89, 3.56, 17.55], [6.35, 8.68, 17.55], [7.68, 0.0, 18.32], [2.56, 5.12, 18.32], [4.78, 7.68, 18.66], [5.46, 2.56, 18.66], [0.34, 2.56, 18.66], [9.9, 7.68, 18.66], [2.56, 0.0, 19.0], [7.68, 5.12, 19.0], [1.23, 8.68, 19.77], [9.01, 3.56, 19.77], [6.35, 6.68, 19.77], [3.89, 1.56, 19.77], [1.56, 4.01, 19.89], [3.56, 6.23, 19.89], [8.68, 9.13, 19.89], [6.68, 1.11, 19.89], [6.23, 3.89, 20.22], [1.11, 1.23, 20.22], [9.13, 6.35, 20.22], [4.01, 9.01, 20.22], [7.68, 7.68, 21.22], [7.68, 2.56, 21.22], [2.56, 2.56, 21.22], [2.56, 7.68, 21.22], [5.12, 0.34, 21.22], [0.0, 4.78, 21.22], [0.0, 9.9, 21.22], [5.12, 5.46, 21.22], [9.13, 1.23, 22.22], [4.01, 3.89, 22.22], [6.23, 9.01, 22.22], [1.11, 6.35, 22.22], [3.56, 1.11, 22.55], [1.56, 9.13, 22.55], [6.68, 6.23, 22.55], [8.68, 4.01, 22.55], [3.89, 6.68, 22.67], [6.35, 1.56, 22.67], [9.01, 8.68, 22.67], [1.23, 3.56, 22.67], [2.56, 5.12, 23.45], [7.71, 0.02, 23.48], [9.95, 2.54, 23.79], [0.31, 7.7, 23.8], [5.44, 7.69, 23.75], [4.82, 2.61, 23.75], [7.72, 5.18, 24.1], [2.5, 0.03, 24.1], [6.42, 3.65, 24.91], [3.83, 8.68, 24.83], [1.21, 1.54, 25.06], [9.01, 6.73, 25.18], [6.77, 9.09, 25.08], [8.72, 1.13, 25.16], [3.54, 3.99, 25.03], [1.55, 6.27, 25.05], [0.96, 9.05, 25.39], [6.26, 6.43, 25.34], [4.01, 1.27, 25.22], [9.24, 3.96, 25.29], [2.64, 2.46, 26.38], [2.47, 7.81, 26.44], [7.57, 7.72, 26.5], [7.84, 2.74, 26.36], [0.12, 5.44, 26.33], [5.08, 9.98, 26.13], [5.12, 4.92, 26.28], [0.02, 0.3, 26.61], [3.78, 6.32, 27.12], [8.97, 9.09, 27.63], [1.19, 3.84, 27.34], [6.27, 1.37, 27.05], [6.84, 4.33, 27.78], [1.46, 1.06, 28.15], [3.34, 9.57, 27.27], [8.91, 1.84, 28.09], [0.94, 6.56, 27.99], [3.97, 3.56, 27.65], [6.03, 8.67, 27.83], [7.4, 0.09, 28.36], [2.62, 5.12, 28.38], [5.63, 2.79, 28.55], [0.56, 2.73, 29.12], [2.36, 3.57, 30.07], [8.22, 7.13, 40.69], [9.24, 9.17, 39.41], [8.22, 7.12, 37.77], [9.24, 9.17, 36.27], [8.23, 7.1, 34.69], [9.26, 9.17, 33.18], [8.29, 7.13, 31.49], [9.36, 9.04, 30.09], [9.24, 4.05, 40.69], [0.03, 6.1, 39.41], [9.24, 4.05, 37.77], [0.02, 6.1, 36.27], [9.25, 4.04, 34.67], [0.01, 6.11, 33.13], [9.13, 4.12, 31.47], [0.21, 6.41, 29.94], [0.03, 0.98, 40.69], [1.05, 3.03, 39.41], [0.02, 0.98, 37.77], [1.05, 3.02, 36.27], [0.02, 0.98, 34.7], [0.99, 3.02, 33.16], [10.19, 0.86, 31.57], [1.8, 5.14, 31.47], [5.15, 6.1, 40.69], [6.17, 8.15, 39.41], [5.14, 6.1, 37.77], [6.17, 8.14, 36.27], [5.13, 6.09, 34.7], [6.22, 8.15, 33.23], [5.35, 6.21, 31.62], [6.3, 8.16, 30.13], [6.17, 3.03, 40.69], [7.19, 5.08, 39.41], [6.17, 3.03, 37.77], [7.19, 5.07, 36.27], [6.17, 3.03, 34.71], [7.26, 5.08, 33.18], [6.3, 3.02, 31.67], [7.22, 5.02, 30.05], [7.2, 10.2, 40.69], [8.22, 2.0, 39.41], [7.19, 10.2, 37.77], [8.21, 2.0, 36.27], [7.21, 10.19, 34.71], [8.23, 1.99, 33.24], [7.24, 10.12, 31.61], [8.24, 1.99, 30.29], [2.08, 5.08, 40.69], [3.1, 7.12, 39.41], [2.07, 5.08, 37.77], [3.09, 7.12, 36.27], [2.05, 5.07, 34.66], [3.06, 7.07, 33.21], [3.31, 7.36, 30.27], [4.27, 9.19, 28.97], [3.1, 2.01, 40.69], [4.12, 4.05, 39.41], [3.1, 2.0, 37.77], [4.12, 4.05, 36.27], [3.07, 2.01, 34.67], [4.09, 4.07, 33.18], [2.9, 1.9, 31.49], [4.25, 4.15, 30.7], [4.12, 9.17, 40.69], [5.14, 0.98, 39.41], [4.12, 9.17, 37.77], [5.14, 0.98, 36.27], [4.12, 9.17, 34.74], [5.14, 1.02, 33.28], [4.12, 9.14, 31.79], [5.04, 0.8, 30.46], [1.05, 8.15, 40.69], [2.07, 10.19, 39.41], [1.05, 8.15, 37.77], [2.07, 10.19, 36.27], [1.05, 8.13, 34.68], [2.06, 10.21, 33.16], [1.06, 8.2, 31.52], [2.02, 0.03, 29.91]], "relaxed_positions_A": [[8.64, 6.4, 7.31], [4.77, 7.44, 8.51], [9.75, 7.62, 8.52], [2.53, 0.13, 8.85], [7.92, 5.1, 8.77], [1.36, 8.55, 9.25], [9.25, 3.62, 9.52], [6.37, 6.76, 9.46], [3.85, 1.58, 9.48], [3.63, 6.19, 9.57], [8.79, 9.01, 9.6], [6.96, 0.85, 9.74], [6.46, 4.0, 9.95], [1.24, 1.13, 10.05], [9.1, 6.34, 10.08], [4.07, 9.03, 9.61], [7.63, 7.8, 10.95], [7.76, 2.46, 10.7], [2.67, 2.43, 11.01], [2.55, 7.62, 10.91], [5.29, 0.43, 10.74], [10.12, 4.73, 11.06], [10.18, 9.93, 10.92], [5.22, 5.33, 10.93], [9.19, 1.22, 12.0], [4.03, 3.87, 11.97], [6.14, 9.03, 11.97], [1.13, 6.34, 11.92], [3.58, 1.1, 12.3], [1.57, 9.1, 12.23], [6.69, 6.24, 12.29], [8.69, 4.01, 12.35], [3.88, 6.68, 12.39], [6.37, 1.62, 12.37], [8.98, 8.69, 12.44], [1.26, 3.55, 12.3], [2.58, 5.12, 13.18], [7.64, 0.05, 13.17], [9.9, 2.55, 13.53], [0.33, 7.69, 13.51], [5.44, 7.68, 13.51], [4.82, 2.54, 13.52], [7.67, 5.12, 13.87], [2.56, 10.23, 13.85], [6.35, 3.56, 14.65], [3.89, 8.68, 14.65], [1.23, 1.56, 14.65], [9.01, 6.68, 14.65], [6.68, 9.13, 14.77], [8.68, 1.11, 14.77], [3.56, 4.01, 14.77], [1.56, 6.23, 14.77], [1.11, 9.01, 15.1], [6.23, 6.35, 15.1], [4.01, 1.23, 15.1], [9.13, 3.89, 15.1], [2.56, 2.56, 16.1], [2.56, 7.68, 16.1], [7.68, 7.68, 16.1], [7.68, 2.56, 16.1], [0.0, 5.46, 16.1], [5.12, 9.9, 16.1], [5.12, 4.78, 16.1], [0.0, 0.34, 16.1], [4.01, 6.35, 17.1], [9.13, 9.01, 17.1], [1.11, 3.89, 17.1], [6.23, 1.23, 17.1], [8.68, 6.23, 17.43], [6.68, 4.01, 17.43], [1.56, 1.11, 17.43], [3.56, 9.13, 17.43], [9.01, 1.56, 17.55], [1.23, 6.68, 17.55], [3.89, 3.56, 17.55], [6.35, 8.68, 17.55], [7.68, 0.0, 18.32], [2.56, 5.12, 18.32], [4.78, 7.68, 18.66], [5.46, 2.56, 18.66], [0.34, 2.56, 18.66], [9.9, 7.68, 18.66], [2.56, 0.0, 19.0], [7.68, 5.12, 19.0], [1.23, 8.68, 19.77], [9.01, 3.56, 19.77], [6.35, 6.68, 19.77], [3.89, 1.56, 19.77], [1.56, 4.01, 19.89], [3.56, 6.23, 19.89], [8.68, 9.13, 19.89], [6.68, 1.11, 19.89], [6.23, 3.89, 20.22], [1.11, 1.23, 20.22], [9.13, 6.35, 20.22], [4.01, 9.01, 20.22], [7.68, 7.68, 21.22], [7.68, 2.56, 21.22], [2.56, 2.56, 21.22], [2.56, 7.68, 21.22], [5.12, 0.34, 21.22], [0.0, 4.78, 21.22], [0.0, 9.9, 21.22], [5.12, 5.46, 21.22], [9.13, 1.23, 22.22], [4.01, 3.89, 22.22], [6.23, 9.01, 22.22], [1.11, 6.35, 22.22], [3.56, 1.11, 22.55], [1.56, 9.13, 22.55], [6.68, 6.23, 22.55], [8.68, 4.01, 22.55], [3.89, 6.68, 22.67], [6.35, 1.56, 22.67], [9.01, 8.68, 22.67], [1.23, 3.56, 22.67], [2.56, 5.12, 23.46], [7.71, 0.02, 23.45], [9.96, 2.54, 23.77], [0.31, 7.71, 23.79], [5.44, 7.68, 23.74], [4.8, 2.6, 23.76], [7.71, 5.18, 24.1], [2.51, 0.03, 24.11], [6.39, 3.64, 24.83], [3.84, 8.69, 24.77], [1.25, 1.58, 25.05], [8.99, 6.72, 25.11], [6.74, 9.09, 25.0], [8.75, 1.12, 25.05], [3.54, 3.97, 25.04], [1.52, 6.26, 25.01], [0.99, 9.07, 25.33], [6.24, 6.41, 25.3], [4.01, 1.27, 25.23], [9.23, 3.95, 25.24], [2.66, 2.43, 26.46], [2.47, 7.81, 26.36], [7.56, 7.74, 26.41], [7.83, 2.7, 26.23], [0.09, 5.44, 26.29], [5.1, 9.96, 26.11], [5.12, 4.91, 26.27], [0.01, 0.34, 26.52], [3.74, 6.3, 27.03], [8.93, 9.12, 27.38], [1.2, 3.85, 27.27], [6.32, 1.32, 26.96], [6.89, 4.29, 27.52], [1.47, 1.11, 28.04], [3.35, 9.53, 27.2], [8.9, 1.83, 27.96], [0.93, 6.59, 27.91], [4.04, 3.61, 27.79], [6.06, 8.69, 27.74], [7.45, 0.05, 28.3], [2.56, 5.17, 28.31], [5.82, 2.77, 28.46], [0.49, 2.72, 29.02], [2.28, 3.58, 29.99], [8.18, 7.13, 40.64], [9.2, 9.18, 39.36], [8.17, 7.13, 37.72], [9.19, 9.17, 36.22], [8.18, 7.11, 34.65], [9.2, 9.17, 33.16], [8.22, 7.1, 31.48], [9.36, 9.04, 30.15], [9.2, 4.06, 40.64], [-0.02, 6.1, 39.36], [9.2, 4.06, 37.72], [-0.02, 6.1, 36.22], [9.19, 4.05, 34.63], [-0.05, 6.09, 33.09], [9.11, 4.1, 31.47], [0.2, 6.45, 29.92], [-0.02, 0.99, 40.64], [1.0, 3.03, 39.36], [-0.02, 0.98, 37.72], [1.0, 3.03, 36.22], [-0.04, 0.98, 34.65], [0.94, 3.03, 33.09], [10.19, 0.92, 31.54], [1.92, 5.12, 31.45], [5.1, 6.11, 40.64], [6.12, 8.15, 39.36], [5.1, 6.1, 37.72], [6.12, 8.15, 36.22], [5.09, 6.09, 34.65], [6.16, 8.13, 33.17], [5.17, 6.13, 31.57], [6.24, 8.14, 30.11], [6.13, 3.03, 40.64], [7.15, 5.08, 39.36], [6.12, 3.03, 37.72], [7.14, 5.08, 36.22], [6.11, 3.03, 34.67], [7.16, 5.07, 33.13], [6.15, 3.03, 31.62], [7.25, 5.06, 30.04], [7.15, 10.2, 40.64], [8.17, 2.01, 39.36], [7.15, 10.2, 37.72], [8.17, 2.01, 36.22], [7.15, 10.19, 34.66], [8.17, 2.0, 33.2], [7.18, 10.15, 31.59], [8.19, 1.97, 30.27], [2.03, 5.08, 40.64], [3.05, 7.13, 39.36], [2.03, 5.08, 37.72], [3.05, 7.13, 36.22], [2.02, 5.06, 34.61], [3.03, 7.1, 33.18], [3.25, 7.35, 30.23], [4.24, 9.18, 28.91], [3.06, 2.01, 40.64], [4.08, 4.06, 39.36], [3.05, 2.01, 37.72], [4.07, 4.05, 36.22], [3.02, 2.01, 34.61], [4.06, 4.05, 33.17], [2.91, 2.01, 31.45], [4.29, 4.13, 30.31], [4.08, 9.18, 40.64], [5.1, 0.98, 39.36], [4.08, 9.18, 37.72], [5.1, 0.98, 36.22], [4.07, 9.18, 34.69], [5.1, 1.01, 33.23], [4.07, 9.17, 31.73], [5.04, 0.8, 30.34], [1.01, 8.15, 40.64], [2.03, 10.2, 39.36], [1.0, 8.15, 37.72], [2.03, 10.2, 36.22], [0.99, 8.14, 34.64], [2.0, 10.22, 33.14], [1.04, 8.19, 31.54], [1.96, 0.08, 29.97]], "largest_force_eV_per_A": 0.067}, "notes_on_the_results": {"known_limit": "Against measurements of liquid metals on crystals with a gap, this method's works of separation did worse than predicting no change. They are those of ideal, clean faces, and can be many times the measured ones, above all on diamond, SiC and nitrides. Where our DFT code holds a lanthanide's 4f shell in the core, it uses pslibrary's PAW files with an added f projector. That projector was set by agreement with VASP, so a repeat in VASP isn't wholly independent. ", "warnings": ["The slab of Lu₂O₃ carries a field, by which its levels are put 0.78 eV lower at the interface than in its middle. The values are less sure for that.", "Alone, the slab of Lu₂O₃ has states deep in its gap, as a face that isn't fully reconstructed does. Its bare levels, the dipole and the work may therefore be far from a real surface's, and so may the line-up where the crystals hardly bond.", "The joined cell has rearranged, moving an atom of Mo in Mo by 2.9 Å, and another search could end elsewhere."]}, "run_times": ["structure search with the learned potential PET-MAD and D3 (240 atoms): 462 s on 16 vCPUs (Intel Xeon).", "r²SCAN+rVV10 potentials and edges of a bulk crystal in our DFT code (40 atoms): 13 s on 16 vCPUs (AMD EPYC).", "HSE06 band edges of a bulk crystal in our DFT code (40 atoms): 102 s on 60 vCPUs (AMD EPYC).", "r²SCAN+rVV10 relaxation of a slab in our DFT code, 6 runs (160 to 240 atoms): 935 to 11,031 s each on 16 vCPUs (AMD EPYC).", "r²SCAN+rVV10 single point of a slab in our DFT code, 2 runs (240 atoms): 1,682 to 3,679 s each on 60 vCPUs (AMD EPYC).", "r²SCAN+rVV10 single point of a slab in our DFT code, 2 runs (160 atoms): 1,456 to 2,362 s each on 16 vCPUs (AMD EPYC, Intel Xeon).", "r²SCAN+rVV10 relaxation of a slab in our DFT code (80 atoms): 179 s on 16 vCPUs (AMD EPYC).", "r²SCAN+rVV10 single point of a slab in our DFT code (80 atoms): 163 s on 16 vCPUs (AMD EPYC)."]}